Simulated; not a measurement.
{"material": "Cmce Ta₃I₇(110) on C2/m As₂Te₃(100)", "family": "junctions of semiconductors and insulators", "design": {"substrate": "As2Te3", "film": "Ta3I7", "fit": 1}, "method": "One abrupt interface between two stoichiometric slabs in vacuum, at 0 K, with the film strained to the substrate. Indices are on the axes of each space group's standard setting. Each crystal was relaxed beforehand in r²SCAN+rVV10 in VASP. The learned potential PET-MAD ranked its faces and endings, and with D3 chose the arrangement, and but for magnetic metals and some other magnets set the film's thinning and inner displacements and each slab's far face, which DFT holds as they are. r²SCAN+rVV10 in our DFT code (PAW, 480 eV, dipole correction) relaxed up to 6 Å on each side of the interface, and the same atoms of each slab alone, for up to three pairs of endings. The values are those of the pair with the highest work of separation less the cost of its two cuts, which is the potential's less what the bare slabs gain in DFT. Band edges are those of the unstrained bulk crystals in HSE06, plus any spin–orbit shift from r²SCAN in VASP, lined up by the atoms' potentials in each slab's middle, and followed to the interface along any field there.", "check_against_measurements": {"summary": "The valence offsets were compared with published measurements on 103 pairs, whatever face was measured, and the conduction offsets on 40, many of them derived from measured gaps. They were 0.91 and 0.93 eV off (root mean square). Half of the valence offsets were within 0.38 eV, but 19 missed by over 1 eV, and the worst by 3.9 eV. Sorted afterwards, those with a face that is said to be made neutral by a partly filled plane, or with a warning of a field, did no better than predicting no change, and those with a gap of over 6 eV were about 1.2 eV off. The work and the dipole are unchecked. About a fifth of the library was added after this comparison: most of its magnets, ordered alloys and semimetals, every crystal of over 24 atoms, and those with Pr, Nd or a noble gas.", "properties": {"valence offset": {"bar": "missed, with a mean error in a change of 0.92 eV, against a bar of 0.35 and 1.76 for predicting no change", "least_change_taken_as_resolved": "0.95 eV"}, "conduction offset": {"bar": "missed, with a mean error in a change of 0.70 eV, against a bar of 0.35 and 1.42 for predicting no change", "least_change_taken_as_resolved": "0.95 eV"}}}, "known_limit": "Our DFT code often warns that a k-mesh, which is shifted off Γ, lacks the crystal's symmetry. For 107 bulk crystals with that warning, the HSE06 gaps were within 0.1 eV of VASP's. Its effect on the slabs is untested.", "warnings": ["Spin–orbit coupling may close or invert As₂Te₃'s gap, which these edges don't allow for, so they may be out by a few tenths of an eV.", "Only those faces of Ta₃I₇ that have small cells were tried, so it may have one of lower energy.", "Nothing tests how far the two crystals would react in time, or whether this interface could be grown. Other faces, endings or oxygen contents can give very different values."], "caution": "Some of these results are doubtful; see the notes after them.", "substrate": {"formula": "As2Te3", "space_group": "C2/m", "lattice_lengths_A": [14.653, 4.022, 10.022], "face": "(100)", "cells_in_the_ending": 1, "outer_planes_before_relaxing": "Te, AsTe at 1.3 Å, AsTe at 2.6 Å", "on_the_relaxed_bare_face": "each element's outermost atom lies at a depth of 0.0 Å for Te and 1.2 Å for As", "hse06_gap_eV": 0.67, "r2scan_rvv10_gap_without_spin_orbit_coupling_eV": 0.57, "spin_orbit_coupling_included": true, "bare_ionisation_energy_eV": 4.88, "bare_electron_affinity_eV": 4.21}, "film": {"formula": "Ta3I7", "space_group": "Cmce", "lattice_lengths_A": [15.132, 14.595, 12.597], "face": "(110)", "cells_in_the_ending": 1, "outer_planes_before_relaxing": "I, I at 1.0 Å, I at 1.4 Å, TaI at 2.2 Å (the cut goes through a plane of TaI₂, and leaves it partly filled, with I)", "on_the_relaxed_bare_face": "each element's outermost atom lies at a depth of 0.0 Å for I and 2.2 Å for Ta", "note": "The lattice lengths are the unstrained crystal's, and the bare levels the strained film's.", "hse06_gap_eV": 1.24, "r2scan_rvv10_gap_without_spin_orbit_coupling_eV": 0.93, "spin_orbit_coupling_included": true, "bare_ionisation_energy_eV": 5.14, "bare_electron_affinity_eV": 3.9}, "fit": "1 cell of Ta₃I₇(110) on 3 of As₂Te₃(100), with [1-10] along [001], in 120.9 Å² and 220 atoms; the film is strained by −4.2% and −4.7% in the plane and +4.2% along its normal", "values": {"valence_offset_eV": -0.41, "conduction_offset_eV": 0.17, "work_of_separation_J_per_m2": 0.18, "shortest_distance_across_A": 3.43, "interface_dipole_eV": -0.14, "alignment": "straddling (type I), with the lower conduction edge in As₂Te₃ and the higher valence edge in As₂Te₃"}, "standard_errors": {}, "definitions": {"valence_offset_eV": "The film's valence edge less the substrate's.", "conduction_offset_eV": "The film's conduction edge less the substrate's.", "work_of_separation_J_per_m2": "The energy to part the interface into two relaxed slabs, with the film still strained.", "shortest_distance_across_A": "The shortest distance between an atom of the substrate and one of the film.", "interface_dipole_eV": "How far joining raises the film's levels against the substrate's, from where a common vacuum level puts them."}, "search": ["the learned potential PET-MAD, with D3's dispersion, relaxed 32 placings of 2 pairs of endings, and has a work of separation of 0.19 J/m² for this one", "As₂Te₃ ends, before relaxing and in one cell of its face, in Te, AsTe at 1.3 Å, AsTe at 2.6 Å", "Ta₃I₇ ends, before relaxing and in one cell of its face, in I, I at 1.0 Å, I at 1.4 Å, TaI at 2.2 Å (the cut goes through a plane of TaI₂, and leaves it partly filled, with I)"], "other_endings": ["in the same DFT with Ta₃I₇ ending in I, I at 0.4 Å, I at 1.4 Å, I at 1.8 Å (the cut goes through a plane of TaI₃, and leaves it partly filled, with I), which ranks 0.03 J/m² behind: valence offset −0.80 eV, conduction offset −0.23 eV, dipole +0.14 eV and work of separation 0.18 J/m², with a bare ionisation energy of 5.82 eV for Ta₃I₇ and I–As nearest across (its joined cell's furthest atom, of I, moved 0.56 Å; less sure, for a slab that may have changed form)"], "bonding": "shortest distance across 3.43 Å (I–As, the film's atom first); contacts within 1.17 times their covalent radii and 0.7 Å of both atoms' shortest: none", "structure": {"cell_A": [[0.0, 10.022, 0.0], [-12.065, 0.0, 0.0], [0.0, 0.0, 72.0]], "symbols": "Te As Te As Te Te As Te As Te Te As Te As Te Te As Te As Te Te As Te As Te Te As Te As Te Te As Te As Te Te As Te As Te Te As Te As Te Te As Te As Te Te As Te As Te Te As Te As Te Te As Te As Te Te As Te As Te Te As Te As Te Te As Te As Te Te As Te As Te Te As Te As Te Te As Te As Te Te As Te As Te Te As Te As Te Te As Te As Te Te As Te As Te Te As Te As Te I I I Ta I I I Ta Ta I I Ta Ta I I I I Ta I I I I Ta I I I I Ta Ta I I Ta Ta I I I I Ta I I I I Ta I I I I Ta Ta I I Ta Ta I I I I Ta I I I I Ta I I I I Ta Ta I I Ta Ta I I I I Ta I I I I Ta I I I I Ta Ta I I Ta Ta I I I Ta I I I", "substrate_atoms": 120, "positions_from_the_learned_potential_A": [[-6.03, 5.13, 6.62], [-8.04, 6.5, 7.82], [-4.03, 1.83, 8.04], [-6.04, 3.48, 9.16], [-6.04, 8.78, 9.47], [-4.02, 5.36, 10.19], [-8.05, 0.61, 10.5], [-6.04, 2.27, 11.62], [-6.03, 7.55, 11.79], [-8.04, 8.96, 13.0], [-4.02, 4.61, 13.99], [-6.03, 6.02, 15.2], [-6.03, 1.3, 15.38], [-4.02, 2.95, 16.49], [-4.02, 8.18, 16.76], [-6.03, 4.8, 17.54], [-6.03, 0.01, 17.81], [-4.02, 1.66, 18.92], [-4.02, 6.96, 19.1], [-6.03, 8.37, 20.3], [-6.03, 4.02, 21.3], [-8.04, 5.43, 22.5], [-4.02, 0.71, 22.68], [-6.03, 2.36, 23.79], [-6.03, 7.59, 24.06], [-4.02, 4.21, 24.85], [-8.04, 9.44, 25.12], [-6.03, 1.07, 26.22], [-6.03, 6.37, 26.4], [-8.04, 7.78, 27.61], [-4.02, 3.43, 28.6], [-6.04, 4.8, 29.82], [-6.01, 0.1, 29.97], [-4.02, 1.75, 31.13], [-3.99, 7.0, 31.46], [-6.04, 3.59, 32.16], [-6.02, 8.89, 32.43], [-4.02, 0.54, 33.59], [-4.01, 5.89, 33.84], [-6.06, 7.26, 34.99], [-2.01, 5.13, 6.62], [-4.02, 6.5, 7.82], [-0.01, 1.83, 8.04], [-2.02, 3.48, 9.16], [-2.02, 8.78, 9.47], [-0.0, 5.36, 10.19], [-4.03, 0.61, 10.5], [-2.02, 2.27, 11.62], [-2.01, 7.55, 11.79], [-4.02, 8.96, 13.0], [-0.0, 4.61, 13.99], [-2.01, 6.02, 15.2], [-2.01, 1.3, 15.38], [-0.0, 2.95, 16.49], [-0.0, 8.18, 16.76], [-2.01, 4.8, 17.54], [-2.01, 0.01, 17.81], [-0.0, 1.66, 18.92], [-0.0, 6.96, 19.1], [-2.01, 8.37, 20.3], [-2.01, 4.02, 21.3], [-4.02, 5.43, 22.5], [-0.0, 0.71, 22.68], [-2.01, 2.36, 23.79], [-2.01, 7.59, 24.06], [-0.0, 4.21, 24.85], [-4.02, 9.44, 25.12], [-2.01, 1.07, 26.22], [-2.01, 6.37, 26.4], [-4.02, 7.78, 27.61], [-0.0, 3.43, 28.6], [-2.01, 4.8, 29.82], [-2.0, 0.08, 30.03], [-0.0, 1.75, 31.15], [-0.02, 7.01, 31.45], [-2.01, 3.58, 32.16], [-2.01, 8.9, 32.49], [-12.05, 0.52, 33.6], [-0.04, 5.85, 33.82], [-2.02, 7.25, 35.06], [-10.06, 5.13, 6.62], [-0.0, 6.5, 7.82], [-8.05, 1.83, 8.04], [-10.06, 3.48, 9.16], [-10.06, 8.78, 9.47], [-8.05, 5.36, 10.19], [-0.01, 0.61, 10.5], [-10.06, 2.27, 11.62], [-10.05, 7.55, 11.79], [-12.06, 8.96, 13.0], [-8.04, 4.61, 13.99], [-10.05, 6.02, 15.2], [-10.05, 1.3, 15.38], [-8.04, 2.95, 16.49], [-8.04, 8.18, 16.76], [-10.05, 4.8, 17.54], [-10.05, 0.01, 17.81], [-8.04, 1.66, 18.92], [-8.04, 6.96, 19.1], [-10.05, 8.37, 20.3], [-10.05, 4.02, 21.3], [-12.06, 5.43, 22.5], [-8.04, 0.71, 22.68], [-10.05, 2.36, 23.79], [-10.05, 7.59, 24.06], [-8.04, 4.21, 24.85], [-12.06, 9.44, 25.12], [-10.05, 1.07, 26.22], [-10.05, 6.37, 26.4], [-12.06, 7.78, 27.61], [-8.04, 3.43, 28.6], [-10.04, 4.8, 29.82], [-10.08, 0.1, 29.98], [-8.03, 1.73, 31.1], [-8.04, 7.09, 31.34], [-10.03, 3.6, 32.16], [-10.07, 8.88, 32.44], [-8.02, 0.5, 33.51], [-8.04, 5.91, 33.68], [-10.08, 7.2, 34.96], [-8.79, 2.48, 65.38], [-8.6, 6.15, 64.38], [-5.51, 3.68, 63.87], [-9.82, 3.93, 63.21], [-11.95, 2.1, 63.18], [-5.43, 7.3, 62.75], [-8.83, 9.8, 62.79], [-7.67, 2.31, 62.71], [-7.23, 5.06, 62.1], [-11.61, 5.74, 62.08], [-5.63, 1.02, 61.25], [-9.97, 1.73, 61.14], [-9.55, 4.46, 60.53], [-8.42, 6.99, 60.46], [-11.79, 9.4, 60.48], [-5.29, 4.69, 60.1], [-2.51, 7.22, 59.85], [-7.33, 2.81, 59.93], [-11.71, 3.09, 59.4], [-2.66, 0.94, 58.85], [-8.71, 0.61, 58.91], [-5.66, 8.52, 58.41], [-1.33, 8.74, 57.82], [-8.53, 4.32, 57.88], [-11.35, 6.85, 57.61], [-5.72, 2.19, 57.31], [-2.42, 4.58, 57.27], [-3.54, 7.13, 57.22], [-3.96, 9.85, 56.64], [-11.69, 0.48, 56.49], [-5.61, 5.9, 55.79], [-1.27, 6.54, 55.64], [-1.69, 9.26, 55.05], [-2.81, 1.79, 55.0], [-11.58, 4.18, 54.96], [-5.95, 9.55, 54.67], [-8.77, 2.05, 54.39], [-3.91, 7.66, 54.46], [-11.64, 7.88, 53.87], [-8.61, 5.78, 53.39], [-2.56, 5.45, 53.41], [-5.61, 3.31, 52.94], [-9.95, 3.58, 52.34], [-2.73, 9.17, 52.41], [-11.97, 1.67, 52.13], [-5.54, 7.01, 51.84], [-8.83, 9.42, 51.81], [-7.74, 1.96, 51.76], [-7.32, 4.65, 51.17], [-11.64, 5.33, 51.0], [-5.65, 0.68, 50.34], [-9.98, 1.36, 50.16], [-9.56, 4.05, 49.57], [-8.46, 6.61, 49.52], [-11.75, 9.01, 49.49], [-5.33, 4.34, 49.2], [-2.5, 6.85, 48.92], [-7.34, 2.43, 48.99], [-11.69, 2.7, 48.4], [-2.67, 0.56, 47.92], [-8.69, 0.24, 47.94], [-5.66, 8.15, 47.46], [-1.33, 8.38, 46.87], [-8.53, 3.96, 46.94], [-11.35, 6.49, 46.66], [-5.72, 1.83, 46.37], [-2.42, 4.22, 46.33], [-3.54, 6.77, 46.28], [-3.96, 9.49, 45.69], [-11.69, 0.11, 45.55], [-5.61, 5.54, 44.84], [-1.27, 6.18, 44.69], [-1.69, 8.9, 44.11], [-2.81, 1.42, 44.05], [-11.58, 3.81, 44.02], [-5.95, 9.19, 43.72], [-8.77, 1.69, 43.45], [-3.91, 7.29, 43.52], [-11.61, 7.53, 42.96], [-8.58, 5.41, 42.42], [-2.56, 5.07, 42.48], [-5.58, 2.92, 41.95], [-9.95, 3.21, 41.39], [-2.7, 8.81, 41.48], [-12.02, 1.34, 41.2], [-5.49, 6.64, 40.85], [-8.9, 9.04, 40.86], [-7.74, 1.55, 40.81], [-7.3, 4.28, 40.21], [-11.63, 5.03, 40.07], [-5.66, 0.26, 39.28], [-10.06, 0.98, 39.23], [-9.59, 3.71, 38.64], [-8.42, 6.25, 38.54], [-11.88, 8.77, 38.43], [-5.31, 3.92, 38.15], [-7.43, 2.09, 38.16], [-11.74, 2.38, 37.41], [-8.64, 9.88, 37.03], [-8.46, 3.49, 35.98]], "relaxed_positions_A": [[-6.03, 5.13, 6.62], [-8.04, 6.5, 7.82], [-4.03, 1.83, 8.04], [-6.04, 3.48, 9.16], [-6.04, 8.78, 9.47], [-4.02, 5.36, 10.19], [-8.05, 0.61, 10.5], [-6.04, 2.27, 11.62], [-6.03, 7.55, 11.79], [-8.04, 8.96, 13.0], [-4.02, 4.61, 13.99], [-6.03, 6.02, 15.2], [-6.03, 1.3, 15.38], [-4.02, 2.95, 16.49], [-4.02, 8.18, 16.76], [-6.03, 4.8, 17.54], [-6.03, 0.01, 17.81], [-4.02, 1.66, 18.92], [-4.02, 6.96, 19.1], [-6.03, 8.37, 20.3], [-6.03, 4.02, 21.3], [-8.04, 5.43, 22.5], [-4.02, 0.71, 22.68], [-6.03, 2.36, 23.79], [-6.03, 7.59, 24.06], [-4.02, 4.21, 24.85], [-8.04, 9.44, 25.12], [-6.03, 1.07, 26.22], [-6.03, 6.37, 26.4], [-8.04, 7.78, 27.61], [-4.02, 3.43, 28.6], [-6.04, 4.82, 29.81], [-6.01, 0.13, 29.92], [-4.02, 1.76, 31.07], [-4.01, 7.0, 31.31], [-6.04, 3.57, 32.13], [-6.02, 8.86, 32.35], [-4.03, 0.47, 33.5], [-4.02, 5.84, 33.67], [-6.05, 7.22, 34.84], [-2.01, 5.13, 6.62], [-4.02, 6.5, 7.82], [-0.01, 1.83, 8.04], [-2.02, 3.48, 9.16], [-2.02, 8.78, 9.47], [-0.0, 5.36, 10.19], [-4.03, 0.61, 10.5], [-2.02, 2.27, 11.62], [-2.01, 7.55, 11.79], [-4.02, 8.96, 13.0], [0.0, 4.61, 13.99], [-2.01, 6.02, 15.2], [-2.01, 1.3, 15.38], [0.0, 2.95, 16.49], [0.0, 8.18, 16.76], [-2.01, 4.8, 17.54], [-2.01, 0.01, 17.81], [0.0, 1.66, 18.92], [0.0, 6.96, 19.1], [-2.01, 8.37, 20.3], [-2.01, 4.02, 21.3], [-4.02, 5.43, 22.5], [0.0, 0.71, 22.68], [-2.01, 2.36, 23.79], [-2.01, 7.59, 24.06], [0.0, 4.21, 24.85], [-4.02, 9.44, 25.12], [-2.01, 1.07, 26.22], [-2.01, 6.37, 26.4], [-4.02, 7.78, 27.61], [0.0, 3.43, 28.6], [-2.01, 4.82, 29.82], [-2.01, 0.1, 29.96], [-0.01, 1.75, 31.08], [-0.02, 7.01, 31.3], [-2.01, 3.57, 32.14], [-2.01, 8.87, 32.4], [-12.05, 0.47, 33.51], [-0.02, 5.8, 33.64], [-2.01, 7.19, 34.89], [-10.06, 5.13, 6.62], [-0.0, 6.5, 7.82], [-8.05, 1.83, 8.04], [-10.06, 3.48, 9.16], [-10.06, 8.78, 9.47], [-8.05, 5.36, 10.19], [-0.01, 0.61, 10.5], [-10.06, 2.27, 11.62], [-10.05, 7.55, 11.79], [-12.06, 8.96, 13.0], [-8.04, 4.61, 13.99], [-10.05, 6.02, 15.2], [-10.05, 1.3, 15.38], [-8.04, 2.95, 16.49], [-8.04, 8.18, 16.76], [-10.05, 4.8, 17.54], [-10.05, 0.01, 17.81], [-8.04, 1.66, 18.92], [-8.04, 6.96, 19.1], [-10.05, 8.37, 20.3], [-10.05, 4.02, 21.3], [-12.06, 5.43, 22.5], [-8.04, 0.71, 22.68], [-10.05, 2.36, 23.79], [-10.05, 7.59, 24.06], [-8.04, 4.21, 24.85], [-12.06, 9.44, 25.12], [-10.05, 1.07, 26.22], [-10.05, 6.37, 26.4], [-12.06, 7.78, 27.61], [-8.04, 3.43, 28.6], [-10.05, 4.82, 29.81], [-10.07, 0.12, 29.92], [-8.03, 1.74, 31.03], [-8.04, 7.05, 31.25], [-10.05, 3.58, 32.14], [-10.07, 8.85, 32.34], [-8.03, 0.45, 33.43], [-8.05, 5.85, 33.58], [-10.08, 7.16, 34.83], [-8.78, 2.47, 65.39], [-8.59, 6.14, 64.4], [-5.51, 3.68, 63.89], [-9.81, 3.92, 63.23], [-11.94, 2.09, 63.2], [-5.42, 7.29, 62.77], [-8.82, 9.79, 62.81], [-7.66, 2.3, 62.72], [-7.22, 5.05, 62.12], [-11.61, 5.73, 62.1], [-5.63, 1.02, 61.27], [-9.97, 1.72, 61.16], [-9.54, 4.45, 60.55], [-8.42, 6.99, 60.48], [-11.78, 9.4, 60.5], [-5.29, 4.68, 60.11], [-2.5, 7.22, 59.87], [-7.33, 2.8, 59.95], [-11.7, 3.08, 59.42], [-2.65, 0.93, 58.87], [-8.71, 0.6, 58.93], [-5.66, 8.51, 58.42], [-1.32, 8.74, 57.83], [-8.53, 4.31, 57.9], [-11.34, 6.84, 57.63], [-5.71, 2.19, 57.33], [-2.42, 4.58, 57.29], [-3.54, 7.12, 57.24], [-3.96, 9.85, 56.66], [-11.68, 0.47, 56.51], [-5.6, 5.89, 55.8], [-1.26, 6.53, 55.66], [-1.69, 9.25, 55.07], [-2.8, 1.78, 55.02], [-11.58, 4.17, 54.98], [-5.94, 9.54, 54.68], [-8.76, 2.04, 54.41], [-3.9, 7.65, 54.48], [-11.63, 7.87, 53.89], [-8.61, 5.77, 53.41], [-2.56, 5.44, 53.43], [-5.6, 3.3, 52.96], [-9.95, 3.57, 52.35], [-2.72, 9.17, 52.43], [-11.97, 1.67, 52.15], [-5.54, 7.01, 51.86], [-8.83, 9.41, 51.82], [-7.74, 1.95, 51.78], [-7.31, 4.64, 51.19], [-11.64, 5.33, 51.01], [-5.65, 0.68, 50.35], [-9.97, 1.35, 50.18], [-9.55, 4.05, 49.59], [-8.45, 6.6, 49.54], [-11.74, 9.0, 49.51], [-5.32, 4.33, 49.22], [-2.49, 6.85, 48.93], [-7.34, 2.42, 49.01], [-11.69, 2.69, 48.41], [-2.66, 0.55, 47.94], [-8.68, 0.23, 47.95], [-5.66, 8.15, 47.48], [-1.32, 8.37, 46.89], [-8.53, 3.95, 46.96], [-11.34, 6.48, 46.68], [-5.71, 1.82, 46.38], [-2.42, 4.21, 46.35], [-3.54, 6.76, 46.3], [-3.96, 9.48, 45.71], [-11.68, 0.11, 45.56], [-5.6, 5.53, 44.86], [-1.26, 6.17, 44.71], [-1.69, 8.89, 44.13], [-2.8, 1.42, 44.07], [-11.58, 3.81, 44.04], [-5.94, 9.18, 43.74], [-8.76, 1.68, 43.46], [-3.9, 7.29, 43.53], [-11.61, 7.52, 42.98], [-8.57, 5.38, 42.41], [-2.56, 5.07, 42.5], [-5.57, 2.91, 41.95], [-9.92, 3.19, 41.37], [-2.7, 8.79, 41.49], [-11.99, 1.35, 41.21], [-5.5, 6.59, 40.85], [-8.89, 9.02, 40.87], [-7.7, 1.49, 40.88], [-7.32, 4.23, 40.19], [-11.63, 5.02, 40.07], [-5.66, 0.23, 39.3], [-10.02, 0.99, 39.25], [-9.63, 3.73, 38.59], [-8.41, 6.22, 38.51], [-11.86, 8.77, 38.5], [-5.32, 3.88, 38.15], [-7.45, 2.06, 38.18], [-11.76, 2.33, 37.43], [-8.65, 9.87, 37.04], [-8.48, 3.45, 35.99]], "largest_force_eV_per_A": 0.053}, "notes_on_the_results": {"warnings": ["Ta₃I₇'s bare levels, and so the dipole, are those of its partly filled plane, and may be far from a real surface's. So may the line-up, where the crystals hardly bond.", "In the joined cell, through much of the slab of Ta₃I₇, some distances between neighbours have changed by about 0.3 Å beyond any strain, so it may no longer have the structure that is named."]}, "run_times": ["structure search with the learned potential PET-MAD and D3 (220 atoms): 908 s on 16 vCPUs (AMD EPYC).", "r²SCAN+rVV10 potentials and edges of a bulk crystal in our DFT code, 2 runs (10 to 40 atoms): 6 to 30 s each on 16 vCPUs (AMD EPYC, Intel Xeon).", "HSE06 band edges of a bulk crystal in our DFT code (10 atoms): 19 s on 16 vCPUs (AMD EPYC).", "HSE06 band edges of a bulk crystal in our DFT code (40 atoms): 36 s on 60 vCPUs (AMD EPYC).", "r²SCAN+rVV10 relaxation of a slab in our DFT code, 2 runs (220 atoms): 934 to 1,497 s each on 60 vCPUs (AMD EPYC).", "r²SCAN+rVV10 single point of a slab in our DFT code, 2 runs (220 atoms): 452 to 455 s each on 60 vCPUs (Intel Xeon).", "r²SCAN+rVV10 relaxation of a slab in our DFT code, 3 runs (100 to 120 atoms): 202 to 293 s each on 16 vCPUs (AMD EPYC).", "r²SCAN+rVV10 single point of a slab in our DFT code, 3 runs (100 to 120 atoms): 95 to 192 s each on 16 vCPUs (AMD EPYC, Intel Xeon).", "r²SCAN+rVV10 relaxation of a slab in our DFT code, with no result as it stopped with an error, 4 runs: 387 to 573 s each on 16 vCPUs (AMD EPYC).", "r²SCAN+rVV10 single point of a slab in our DFT code, with no result as it stopped with an error, 4 runs: 420 to 694 s each on 16 vCPUs (AMD EPYC, Intel Xeon)."]}